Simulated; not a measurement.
{"material": "Fddd Sc₂Se₃(001) on Ia-3 La₂O₃(110)", "family": "junctions of semiconductors and insulators", "design": {"substrate": "La2O3 Ia-3", "film": "Sc2Se3", "fit": 1}, "method": "One abrupt interface between two stoichiometric slabs in vacuum, at 0 K, with the film strained to the substrate. Indices are on the axes of each space group's standard setting. Each crystal was relaxed beforehand in r²SCAN+rVV10 in VASP. The learned potential PET-MAD ranked its faces and endings, and with D3 chose the arrangement, and but for magnetic metals and some other magnets set the film's thinning and inner displacements and each slab's far face, which DFT holds as they are. r²SCAN+rVV10 in our DFT code (PAW, 480 eV, dipole correction) relaxed up to 6 Å on each side of the interface, and the same atoms of each slab alone, for up to three pairs of endings. The values are those of the pair with the highest work of separation less the cost of its two cuts, which is the potential's less what the bare slabs gain in DFT. Band edges are those of the unstrained bulk crystals in HSE06, plus any spin–orbit shift from r²SCAN in VASP, lined up by the atoms' potentials in each slab's middle, and followed to the interface along any field there.", "check_against_measurements": {"summary": "The valence offsets were compared with published measurements on 103 pairs, whatever face was measured, and the conduction offsets on 40, many of them derived from measured gaps. They were 0.91 and 0.93 eV off (root mean square). Half of the valence offsets were within 0.38 eV, but 19 missed by over 1 eV, and the worst by 3.9 eV. Sorted afterwards, those with a face that is said to be made neutral by a partly filled plane, or with a warning of a field, did no better than predicting no change, and those with a gap of over 6 eV were about 1.2 eV off. The work and the dipole are unchecked. About a fifth of the library was added after this comparison: most of its magnets, ordered alloys and semimetals, every crystal of over 24 atoms, and those with Pr, Nd or a noble gas.", "properties": {"valence offset": {"bar": "missed, with a mean error in a change of 0.92 eV, against a bar of 0.35 and 1.76 for predicting no change", "least_change_taken_as_resolved": "0.95 eV"}, "conduction offset": {"bar": "missed, with a mean error in a change of 0.70 eV, against a bar of 0.35 and 1.42 for predicting no change", "least_change_taken_as_resolved": "0.95 eV"}}}, "known_limit": "Our DFT code often warns that a k-mesh, which is shifted off Γ, lacks the crystal's symmetry. For 107 bulk crystals with that warning, the HSE06 gaps were within 0.1 eV of VASP's. Its effect on the slabs is untested.", "warnings": ["Only those faces of La₂O₃ that have small cells were tried, so it may have one of lower energy.", "Nothing tests how far the two crystals would react in time, or whether this interface could be grown. Other faces, endings or oxygen contents can give very different values."], "substrate": {"formula": "La2O3", "space_group": "Ia-3", "lattice_lengths_A": [11.335, 11.335, 11.335], "face": "(110)", "cells_in_the_ending": 1, "outer_planes_before_relaxing": "La₃O₄, LaO₂ at 0.4 Å, LaO₃ at 2.0 Å, La₃O₃ at 2.4 Å", "on_the_relaxed_bare_face": "each element's outermost atom lies at a depth of 0.0 Å for La and 0.0 Å for O", "hse06_gap_eV": 4.91, "r2scan_rvv10_gap_without_spin_orbit_coupling_eV": 3.78, "spin_orbit_coupling_included": true, "bare_ionisation_energy_eV": 5.04, "bare_electron_affinity_eV": 0.13}, "film": {"formula": "Sc2Se3", "space_group": "Fddd", "lattice_lengths_A": [7.689, 10.84, 23.003], "face": "(001)", "cells_in_the_ending": 1, "outer_planes_before_relaxing": "ScSe₂, Sc₂Se₂ at 1.9 Å", "on_the_relaxed_bare_face": "each element's outermost atom lies at a depth of 0.0 Å for Se and 0.3 Å for Sc", "note": "The lattice lengths are the unstrained crystal's, and the bare levels the strained film's.", "hse06_gap_eV": 1.25, "r2scan_rvv10_gap_without_spin_orbit_coupling_eV": 0.9, "spin_orbit_coupling_included": true, "bare_ionisation_energy_eV": 5.58, "bare_electron_affinity_eV": 4.33}, "fit": "4 cells of Sc₂Se₃(001) on 2 of La₂O₃(110), with [010] along [001], in 181.7 Å² and 360 atoms; the film is strained by +4.6% and +4.2% in the plane and −1.8% along its normal", "values": {"valence_offset_eV": 1.53, "conduction_offset_eV": -2.13, "work_of_separation_J_per_m2": 1.2, "shortest_distance_across_A": 1.91, "interface_dipole_eV": 2.07, "alignment": "straddling (type I), with the lower conduction edge in Sc₂Se₃ and the higher valence edge in Sc₂Se₃"}, "standard_errors": {}, "definitions": {"valence_offset_eV": "The film's valence edge less the substrate's.", "conduction_offset_eV": "The film's conduction edge less the substrate's.", "work_of_separation_J_per_m2": "The energy to part the interface into two relaxed slabs, with the film still strained.", "shortest_distance_across_A": "The shortest distance between an atom of the substrate and one of the film.", "interface_dipole_eV": "How far joining raises the film's levels against the substrate's, from where a common vacuum level puts them."}, "search": ["the learned potential PET-MAD, with D3's dispersion, relaxed 32 placings of 2 pairs of endings, and has a work of separation of 1.25 J/m² for this one", "La₂O₃ ends, before relaxing and in one cell of its face, in La₃O₄, LaO₂ at 0.4 Å, LaO₃ at 2.0 Å, La₃O₃ at 2.4 Å", "Sc₂Se₃ ends, before relaxing and in one cell of its face, in ScSe₂, Sc₂Se₂ at 1.9 Å"], "other_endings": ["in the same DFT with La₂O₃ ending in LaO₃, La₃O₃ at 0.4 Å, La₃O₄ at 2.2 Å, LaO₂ at 2.5 Å, which ranks 0.18 J/m² behind: valence offset +1.24 eV, conduction offset −2.42 eV, dipole +1.65 eV and work of separation 1.03 J/m², with a bare ionisation energy of 5.17 eV for La₂O₃ and Sc–O nearest across (its joined cell's furthest atom, of O, moved 0.67 Å)"], "bonding": "shortest distance across 1.91 Å (Sc–O, the film's atom first); contacts within 1.17 times their covalent radii and 0.7 Å of both atoms' shortest: Sc–O 2.2 per nm² at 1.91–1.93 Å, Se–La 8.8 per nm² at 3.09–3.59 Å", "structure": {"cell_A": [[6.544, 9.255, 0.0], [-13.088, 9.255, 0.0], [0.0, 0.0, 56.0]], "symbols": "O La O O La La O O La O La O O O La La O O O La O La O O La La O O La O La O O O La La O O O La O La O O La La O O La O La O O O La La O O O La O La O O La La O O La O La O O O La La O O O La O La O O La La O O La O La O O O La La O O O La O La O O La La O O La O La O O O La La O O O La O La O O La La O O La O La O O O La La O O O La O La O O La La O O La O La O O O La La O O O La O La O O La La O O La O La O O O La La O O O La O La O O La La O O La O La O O O La La O O O La Sc Se Se Sc Se Se Sc Se Se Sc Sc Se Se Sc Se Se Sc Se Se Sc Sc Se Se Sc Se Se Sc Se Se Sc Sc Se Se Sc Se Se Sc Se Se Sc Sc Se Se Sc Se Se Sc Se Se Sc Sc Se Se Sc Se Se Sc Se Se Sc Sc Se Se Sc Se Se Sc Se Se Sc Sc Se Se Sc Se Se Sc Se Se Sc Sc Se Se Sc Se Se Sc Se Se Sc Sc Se Se Sc Se Se Sc Se Se Sc Sc Se Se Sc Se Se Sc Se Se Sc Sc Se Se Sc Se Se Sc Se Se Sc Sc Se Se Sc Se Se Sc Se Se Sc Sc Se Se Sc Se Se Sc Se Se Sc Sc Se Se Sc Se Se Sc Se Se Sc Sc Se Se Sc Se Se Sc Se Se Sc", "substrate_atoms": 200, "positions_from_the_learned_potential_A": [[0.89, 4.56, 7.51], [-8.38, 9.53, 7.56], [-8.99, 11.76, 7.58], [-5.97, 15.66, 7.71], [1.66, 2.4, 7.79], [-8.14, 16.24, 7.77], [2.65, 7.5, 7.79], [-3.93, 11.38, 8.04], [-1.37, 4.48, 7.95], [-10.52, 9.3, 8.12], [1.82, 5.77, 9.28], [5.63, 8.33, 9.45], [-7.46, 10.19, 9.54], [-8.76, 14.92, 9.49], [-8.34, 12.53, 9.67], [-1.8, 7.83, 9.57], [-5.96, 12.87, 9.77], [2.26, 3.37, 9.81], [-0.55, 5.78, 9.77], [-5.06, 10.57, 9.88], [-0.79, 9.17, 11.36], [4.72, 7.08, 11.46], [2.24, 6.9, 11.43], [-0.53, 2.46, 11.59], [-1.62, 4.64, 11.67], [-8.19, 9.26, 11.67], [-5.99, 16.07, 11.72], [-8.78, 11.61, 11.88], [-11.26, 11.44, 11.88], [-5.75, 9.31, 11.96], [-1.45, 7.97, 13.42], [-5.99, 12.71, 13.49], [-8.77, 15.2, 13.5], [-0.55, 5.64, 13.58], [1.82, 6.05, 13.65], [-4.72, 10.68, 13.65], [2.23, 3.67, 13.72], [0.9, 8.36, 13.79], [-12.19, 10.16, 13.8], [-8.37, 12.86, 13.88], [4.17, 9.25, 15.35], [-5.09, 14.01, 15.42], [-2.49, 7.17, 15.44], [-9.03, 11.27, 15.56], [4.91, 6.94, 15.65], [1.64, 2.31, 15.65], [-0.78, 2.61, 15.74], [2.49, 6.72, 15.86], [1.82, 9.12, 15.88], [-7.44, 13.89, 15.95], [-4.72, 10.28, 17.43], [2.38, 3.73, 17.5], [-0.9, 5.52, 17.51], [-12.05, 10.21, 17.59], [-1.82, 7.83, 17.65], [-8.37, 12.46, 17.65], [0.55, 8.24, 17.72], [5.5, 7.94, 17.8], [-7.1, 10.42, 17.81], [1.45, 5.92, 17.88], [-7.33, 13.81, 19.36], [1.45, 2.45, 19.43], [-4.31, 11.53, 19.45], [2.72, 7.07, 19.57], [-8.18, 9.25, 19.66], [-1.64, 4.63, 19.66], [-9.26, 11.44, 19.75], [-2.23, 6.98, 19.87], [-7.99, 16.06, 19.89], [0.78, 4.7, 19.96], [-8.01, 12.59, 21.48], [0.54, 8.13, 21.54], [-12.03, 10.58, 21.52], [-7.11, 10.25, 21.59], [-4.75, 10.65, 21.62], [1.82, 6.04, 21.65], [5.51, 8.31, 21.66], [-5.64, 12.99, 21.74], [-8.96, 14.78, 21.7], [-1.85, 8.24, 21.87], [1.0, 4.59, 23.37], [-8.41, 9.34, 23.46], [-9.1, 11.68, 23.41], [-5.75, 15.96, 23.6], [1.63, 2.32, 23.68], [4.85, 6.9, 23.62], [2.44, 7.28, 23.74], [-4.05, 11.16, 23.85], [-1.51, 4.53, 23.81], [-10.8, 9.21, 24.06], [1.81, 5.69, 25.38], [5.61, 8.52, 25.17], [-7.34, 10.12, 25.34], [-9.02, 14.42, 24.83], [-8.34, 12.43, 25.58], [-1.75, 7.75, 25.62], [-6.22, 12.64, 24.96], [2.1, 3.26, 26.0], [-0.53, 5.92, 25.45], [-5.25, 10.6, 25.71], [-2.38, 13.82, 7.51], [1.44, 9.53, 7.56], [0.83, 11.76, 7.58], [-2.7, 6.4, 7.71], [-1.61, 11.65, 7.79], [-4.87, 6.99, 7.77], [-7.16, 7.5, 7.79], [-0.66, 2.12, 8.04], [-4.64, 13.73, 7.95], [-0.7, 9.3, 8.12], [-8.0, 5.77, 9.28], [-4.19, 8.33, 9.45], [2.36, 10.19, 9.54], [-5.49, 5.66, 9.49], [1.48, 12.53, 9.67], [-5.07, 17.08, 9.57], [-2.69, 3.61, 9.77], [-1.01, 12.62, 9.81], [-3.82, 15.03, 9.77], [-1.79, 1.32, 9.88], [-10.6, 9.17, 11.36], [-5.09, 7.08, 11.46], [-7.58, 6.9, 11.43], [-3.8, 11.71, 11.59], [-4.89, 13.89, 11.67], [1.63, 9.26, 11.67], [-2.72, 6.81, 11.72], [1.04, 11.61, 11.88], [-1.45, 11.44, 11.88], [4.07, 9.31, 11.96], [-11.27, 7.97, 13.42], [-2.72, 3.46, 13.49], [-5.5, 5.95, 13.5], [-3.82, 14.9, 13.58], [-7.99, 6.05, 13.65], [-1.45, 1.42, 13.65], [-1.04, 12.93, 13.72], [-8.92, 8.36, 13.79], [-2.38, 10.16, 13.8], [-5.09, 3.6, 13.88], [-5.65, 9.25, 15.35], [-1.82, 4.76, 15.42], [-5.76, 16.42, 15.44], [0.78, 11.27, 15.56], [-4.91, 6.94, 15.65], [-1.64, 11.57, 15.65], [-4.06, 11.86, 15.74], [-7.33, 6.72, 15.86], [-7.99, 9.12, 15.88], [-4.17, 4.64, 15.95], [-1.45, 1.02, 17.43], [-0.9, 12.98, 17.5], [-4.17, 14.77, 17.51], [-2.23, 10.21, 17.59], [-5.09, 17.09, 17.65], [1.45, 12.46, 17.65], [-9.27, 8.24, 17.72], [-4.31, 7.94, 17.8], [2.72, 10.42, 17.81], [-8.37, 5.92, 17.88], [-4.06, 4.56, 19.36], [-1.82, 11.7, 19.43], [-1.04, 2.27, 19.45], [-7.1, 7.07, 19.57], [1.64, 9.25, 19.66], [-4.91, 13.88, 19.66], [0.55, 11.44, 19.75], [-5.5, 16.24, 19.87], [-4.72, 6.81, 19.89], [-2.49, 13.95, 19.96], [-4.72, 3.35, 21.52], [-9.31, 8.06, 21.46], [-2.23, 10.54, 21.49], [2.72, 10.26, 21.62], [-1.46, 1.41, 21.64], [-7.99, 6.03, 21.66], [-4.32, 8.32, 21.68], [-2.34, 3.74, 21.71], [-5.65, 5.55, 21.77], [-11.65, 8.24, 21.85], [-2.38, 13.88, 23.39], [1.42, 9.37, 23.47], [0.71, 11.64, 23.41], [-2.59, 6.75, 23.62], [-1.68, 11.54, 23.73], [-5.0, 6.99, 23.68], [-7.42, 7.2, 23.73], [-0.7, 2.09, 23.82], [-4.76, 13.79, 23.79], [-0.91, 9.17, 24.05], [-1.42, 14.81, 25.4], [-4.32, 8.05, 25.94], [2.3, 10.01, 25.97], [-5.69, 5.27, 24.87], [1.34, 12.52, 25.62], [-5.3, 17.18, 25.58], [-3.08, 3.15, 24.72], [-1.05, 12.6, 25.65], [-4.15, 14.9, 25.98], [4.67, 10.58, 25.63], [-10.97, 8.89, 48.14], [-9.49, 11.01, 48.49], [-5.91, 16.03, 48.49], [-7.69, 10.05, 46.71], [-9.34, 7.71, 46.55], [0.5, 0.82, 46.56], [2.12, 3.11, 46.69], [-6.05, 15.96, 44.79], [-9.34, 11.09, 44.79], [-10.97, 8.9, 44.67], [5.39, 7.74, 42.85], [0.49, 0.69, 42.81], [-9.34, 7.84, 42.81], [-7.7, 6.58, 41.03], [-9.28, 11.17, 40.98], [-6.12, 15.88, 40.98], [-10.97, 8.9, 40.92], [-9.23, 7.77, 39.14], [0.38, 0.77, 39.15], [5.39, 7.74, 39.11], [-7.7, 13.53, 37.2], [-6.16, 15.81, 37.16], [-9.23, 11.24, 37.16], [-4.43, 14.68, 35.38], [0.42, 0.84, 35.33], [-9.28, 7.7, 35.33], [5.39, 7.74, 35.28], [-9.34, 11.32, 33.5], [-6.05, 15.73, 33.5], [-7.7, 13.53, 33.46], [-4.43, 14.69, 31.58], [-9.38, 7.66, 31.55], [0.5, 0.89, 31.53], [-10.94, 8.88, 29.71], [-6.0, 15.84, 29.57], [-9.41, 11.21, 29.61], [-1.22, 1.92, 29.73], [0.46, 0.85, 27.85], [-9.35, 7.75, 27.85], [-4.34, 14.63, 27.88], [-4.42, 4.27, 48.14], [-2.95, 6.38, 48.49], [0.64, 11.4, 48.49], [-1.15, 5.43, 46.71], [-2.8, 3.09, 46.55], [-6.05, 5.45, 46.56], [-4.42, 7.74, 46.69], [0.49, 11.33, 44.79], [-2.8, 6.47, 44.79], [-4.43, 4.27, 44.67], [-1.16, 12.37, 42.85], [-6.06, 5.32, 42.81], [-2.8, 3.22, 42.81], [-1.16, 1.95, 41.03], [-2.73, 6.54, 40.98], [0.42, 11.25, 40.98], [-4.43, 4.27, 40.92], [-2.69, 3.14, 39.14], [-6.16, 5.4, 39.15], [-1.16, 12.37, 39.11], [-1.15, 8.9, 37.2], [0.38, 11.18, 37.16], [-2.69, 6.61, 37.16], [2.12, 10.05, 35.38], [-6.12, 5.47, 35.33], [-2.73, 3.07, 35.33], [-1.16, 12.37, 35.28], [-2.8, 6.69, 33.5], [0.49, 11.11, 33.5], [-1.16, 8.9, 33.46], [2.1, 10.04, 31.58], [-2.84, 2.99, 31.58], [-6.05, 5.57, 31.56], [-4.44, 4.28, 29.79], [0.52, 11.19, 29.6], [-2.85, 6.61, 29.58], [-7.73, 6.63, 29.7], [-6.02, 5.51, 27.99], [-2.88, 3.05, 27.99], [2.07, 9.86, 27.89], [-4.42, 11.21, 48.14], [-2.95, 13.33, 48.49], [-5.91, 9.09, 48.49], [-1.15, 12.37, 46.71], [-2.8, 10.03, 46.55], [-6.05, 12.39, 46.56], [-4.42, 14.68, 46.69], [-6.05, 9.02, 44.79], [-2.8, 13.41, 44.79], [-4.43, 11.21, 44.67], [-7.7, 10.05, 42.85], [-6.06, 12.26, 42.81], [-2.8, 10.16, 42.81], [-1.16, 8.89, 41.03], [-2.73, 13.48, 40.98], [-6.12, 8.94, 40.98], [-4.43, 11.21, 40.92], [-2.69, 10.08, 39.14], [-6.16, 12.34, 39.15], [-7.7, 10.06, 39.11], [-7.7, 6.59, 37.2], [-6.16, 8.87, 37.16], [-2.69, 13.55, 37.16], [-4.43, 7.74, 35.38], [-6.12, 12.41, 35.33], [-2.73, 10.01, 35.33], [-7.7, 10.05, 35.28], [-2.8, 13.63, 33.5], [-6.05, 8.79, 33.5], [-7.7, 6.58, 33.46], [-4.43, 7.75, 31.57], [-2.8, 9.94, 31.56], [-6.04, 12.51, 31.57], [-4.39, 11.21, 29.79], [-6.04, 8.95, 29.65], [-2.78, 13.53, 29.7], [-7.73, 13.55, 29.74], [-5.98, 12.45, 28.03], [-2.82, 10.06, 27.87], [-4.52, 7.75, 27.85], [2.12, 6.58, 48.14], [3.6, 8.7, 48.49], [0.64, 4.46, 48.49], [5.39, 7.74, 46.71], [3.74, 5.4, 46.55], [0.5, 7.76, 46.56], [2.12, 10.05, 46.69], [0.49, 4.39, 44.79], [3.74, 8.78, 44.79], [2.12, 6.58, 44.67], [-1.16, 5.43, 42.85], [0.49, 7.64, 42.81], [3.75, 5.53, 42.81], [-7.7, 13.52, 41.03], [3.81, 8.86, 40.98], [0.42, 4.31, 40.98], [2.12, 6.58, 40.92], [-9.23, 14.71, 39.14], [0.38, 7.72, 39.15], [-1.16, 5.43, 39.11], [-1.15, 1.96, 37.2], [0.38, 4.24, 37.16], [3.85, 8.92, 37.16], [2.12, 3.11, 35.38], [0.42, 7.78, 35.33], [-9.28, 14.64, 35.33], [-1.16, 5.43, 35.28], [3.75, 9.0, 33.5], [0.49, 4.17, 33.5], [-1.16, 1.96, 33.46], [2.09, 3.09, 31.59], [3.71, 5.31, 31.59], [0.47, 7.86, 31.54], [2.08, 6.52, 29.79], [0.45, 4.26, 29.71], [3.71, 8.85, 29.68], [-1.18, 8.93, 29.67], [0.52, 7.73, 27.9], [3.66, 5.36, 27.99], [1.97, 3.08, 27.92]], "relaxed_positions_A": [[0.89, 4.56, 7.51], [-8.38, 9.53, 7.56], [-8.99, 11.76, 7.58], [-5.97, 15.66, 7.71], [1.66, 2.4, 7.79], [-8.14, 16.24, 7.77], [2.65, 7.5, 7.79], [-3.93, 11.38, 8.04], [-1.37, 4.48, 7.95], [-10.52, 9.3, 8.12], [1.82, 5.77, 9.28], [5.63, 8.33, 9.45], [-7.46, 10.19, 9.54], [-8.76, 14.92, 9.49], [-8.34, 12.53, 9.67], [-1.8, 7.83, 9.57], [-5.96, 12.87, 9.77], [2.26, 3.37, 9.81], [-0.55, 5.78, 9.77], [-5.06, 10.57, 9.88], [-0.79, 9.17, 11.36], [4.72, 7.08, 11.46], [2.24, 6.9, 11.43], [-0.53, 2.46, 11.59], [-1.62, 4.64, 11.67], [-8.19, 9.26, 11.67], [-5.99, 16.07, 11.72], [-8.78, 11.61, 11.88], [-11.26, 11.44, 11.88], [-5.75, 9.31, 11.96], [-1.45, 7.97, 13.42], [-5.99, 12.71, 13.49], [-8.77, 15.2, 13.5], [-0.55, 5.64, 13.58], [1.82, 6.05, 13.65], [-4.72, 10.68, 13.65], [2.23, 3.67, 13.72], [0.9, 8.36, 13.79], [-12.19, 10.16, 13.8], [-8.37, 12.86, 13.88], [4.17, 9.25, 15.35], [-5.09, 14.01, 15.42], [-2.49, 7.17, 15.44], [-9.03, 11.27, 15.56], [4.91, 6.94, 15.65], [1.64, 2.31, 15.65], [-0.78, 2.61, 15.74], [2.49, 6.72, 15.86], [1.82, 9.12, 15.88], [-7.44, 13.89, 15.95], [-4.72, 10.28, 17.43], [2.38, 3.73, 17.5], [-0.9, 5.52, 17.51], [-12.05, 10.21, 17.59], [-1.82, 7.83, 17.65], [-8.37, 12.46, 17.65], [0.55, 8.24, 17.72], [5.5, 7.94, 17.8], [-7.1, 10.42, 17.81], [1.45, 5.92, 17.88], [-7.33, 13.81, 19.36], [1.45, 2.45, 19.43], [-4.31, 11.53, 19.45], [2.72, 7.07, 19.57], [-8.18, 9.25, 19.66], [-1.64, 4.63, 19.66], [-9.26, 11.44, 19.75], [-2.23, 6.98, 19.87], [-7.99, 16.06, 19.89], [0.78, 4.7, 19.96], [-8.01, 12.59, 21.47], [0.55, 8.13, 21.56], [-12.02, 10.58, 21.54], [-7.11, 10.25, 21.6], [-4.74, 10.66, 21.62], [1.82, 6.04, 21.65], [5.51, 8.31, 21.68], [-5.64, 13.0, 21.77], [-8.96, 14.78, 21.72], [-1.85, 8.24, 21.88], [1.0, 4.6, 23.4], [-8.4, 9.35, 23.46], [-9.1, 11.69, 23.45], [-5.74, 15.96, 23.64], [1.64, 2.32, 23.69], [4.86, 6.9, 23.64], [2.46, 7.29, 23.78], [-4.05, 11.17, 23.88], [-1.5, 4.52, 23.84], [-10.79, 9.22, 24.09], [1.81, 5.69, 25.39], [5.62, 8.53, 25.2], [-7.32, 10.12, 25.37], [-9.01, 14.42, 24.87], [-8.34, 12.42, 25.61], [-1.76, 7.75, 25.62], [-6.2, 12.65, 25.06], [2.1, 3.24, 26.06], [-0.54, 5.92, 25.49], [-5.23, 10.59, 25.75], [-2.38, 13.82, 7.51], [1.44, 9.53, 7.56], [0.83, 11.76, 7.58], [-2.7, 6.4, 7.71], [-1.61, 11.65, 7.79], [-4.87, 6.99, 7.77], [-7.16, 7.5, 7.79], [-0.66, 2.12, 8.04], [-4.64, 13.73, 7.95], [-0.7, 9.3, 8.12], [-8.0, 5.77, 9.28], [-4.19, 8.33, 9.45], [2.36, 10.19, 9.54], [-5.49, 5.66, 9.49], [1.48, 12.53, 9.67], [-5.07, 17.08, 9.57], [-2.69, 3.61, 9.77], [-1.01, 12.62, 9.81], [-3.82, 15.03, 9.77], [-1.79, 1.32, 9.88], [-10.6, 9.17, 11.36], [-5.09, 7.08, 11.46], [-7.58, 6.9, 11.43], [-3.8, 11.71, 11.59], [-4.89, 13.89, 11.67], [1.63, 9.26, 11.67], [-2.72, 6.81, 11.72], [1.04, 11.61, 11.88], [-1.45, 11.44, 11.88], [4.07, 9.31, 11.96], [-11.27, 7.97, 13.42], [-2.72, 3.46, 13.49], [-5.5, 5.95, 13.5], [-3.82, 14.9, 13.58], [-7.99, 6.05, 13.65], [-1.45, 1.42, 13.65], [-1.04, 12.93, 13.72], [-8.92, 8.36, 13.79], [-2.38, 10.16, 13.8], [-5.09, 3.6, 13.88], [-5.65, 9.25, 15.35], [-1.82, 4.76, 15.42], [-5.76, 16.42, 15.44], [0.78, 11.27, 15.56], [-4.91, 6.94, 15.65], [-1.64, 11.57, 15.65], [-4.06, 11.86, 15.74], [-7.33, 6.72, 15.86], [-7.99, 9.12, 15.88], [-4.17, 4.64, 15.95], [-1.45, 1.02, 17.43], [-0.9, 12.98, 17.5], [-4.17, 14.77, 17.51], [-2.23, 10.21, 17.59], [-5.09, 17.09, 17.65], [1.45, 12.46, 17.65], [-9.27, 8.24, 17.72], [-4.31, 7.94, 17.8], [2.72, 10.42, 17.81], [-8.37, 5.92, 17.88], [-4.06, 4.56, 19.36], [-1.82, 11.7, 19.43], [-1.04, 2.27, 19.45], [-7.1, 7.07, 19.57], [1.64, 9.25, 19.66], [-4.91, 13.88, 19.66], [0.55, 11.44, 19.75], [-5.5, 16.24, 19.87], [-4.72, 6.81, 19.89], [-2.49, 13.95, 19.96], [-4.72, 3.35, 21.51], [-9.3, 8.07, 21.49], [-2.23, 10.54, 21.51], [2.72, 10.26, 21.64], [-1.45, 1.42, 21.64], [-8.0, 6.04, 21.66], [-4.32, 8.31, 21.7], [-2.34, 3.75, 21.74], [-5.65, 5.56, 21.8], [-11.66, 8.24, 21.86], [-2.39, 13.89, 23.42], [1.42, 9.37, 23.47], [0.72, 11.65, 23.44], [-2.58, 6.75, 23.66], [-1.67, 11.55, 23.73], [-5.0, 6.99, 23.69], [-7.41, 7.21, 23.75], [-0.7, 2.11, 23.86], [-4.77, 13.78, 23.82], [-0.92, 9.19, 24.08], [-1.43, 14.82, 25.42], [-4.33, 8.04, 26.01], [2.31, 10.0, 26.05], [-5.69, 5.29, 24.94], [1.33, 12.52, 25.65], [-5.29, 17.18, 25.59], [-3.06, 3.15, 24.79], [-1.05, 12.61, 25.67], [-4.15, 14.89, 26.05], [4.68, 10.58, 25.67], [-10.98, 8.88, 48.2], [-9.51, 11.0, 48.55], [-5.92, 16.02, 48.54], [-7.71, 10.04, 46.77], [-9.36, 7.7, 46.61], [0.48, 0.81, 46.61], [2.11, 3.1, 46.74], [-6.07, 15.95, 44.84], [-9.36, 11.08, 44.84], [-10.99, 8.89, 44.73], [5.37, 7.73, 42.9], [0.48, 0.69, 42.86], [-9.36, 7.83, 42.87], [-7.72, 6.57, 41.09], [-9.29, 11.16, 41.03], [-6.14, 15.87, 41.03], [-10.99, 8.89, 40.98], [-9.25, 7.76, 39.2], [0.37, 0.77, 39.2], [5.37, 7.73, 39.16], [-7.71, 13.52, 37.25], [-6.18, 15.8, 37.22], [-9.25, 11.23, 37.22], [-4.44, 14.67, 35.43], [0.41, 0.83, 35.38], [-9.29, 7.69, 35.38], [5.37, 7.73, 35.33], [-9.36, 11.31, 33.55], [-6.07, 15.73, 33.55], [-7.71, 13.52, 33.51], [-4.44, 14.68, 31.62], [-9.39, 7.64, 31.62], [0.49, 0.89, 31.6], [-10.96, 8.86, 29.75], [-6.0, 15.83, 29.65], [-9.42, 11.2, 29.68], [-1.23, 1.92, 29.78], [0.46, 0.84, 27.93], [-9.37, 7.73, 27.93], [-4.34, 14.6, 27.92], [-4.44, 4.26, 48.2], [-2.96, 6.38, 48.55], [0.62, 11.39, 48.54], [-1.16, 5.42, 46.77], [-2.81, 3.08, 46.61], [-6.06, 5.44, 46.61], [-4.44, 7.73, 46.74], [0.48, 11.32, 44.84], [-2.81, 6.46, 44.84], [-4.44, 4.26, 44.73], [-1.17, 12.36, 42.9], [-6.07, 5.31, 42.86], [-2.81, 3.21, 42.87], [-1.17, 1.94, 41.09], [-2.75, 6.53, 41.03], [0.41, 11.24, 41.03], [-4.44, 4.26, 40.98], [-2.7, 3.13, 39.2], [-6.18, 5.39, 39.2], [-1.17, 12.36, 39.16], [-1.17, 8.89, 37.25], [0.37, 11.18, 37.22], [-2.7, 6.6, 37.22], [2.1, 10.05, 35.43], [-6.14, 5.46, 35.38], [-2.75, 3.06, 35.38], [-1.17, 12.36, 35.33], [-2.81, 6.68, 33.55], [0.48, 11.1, 33.55], [-1.17, 8.89, 33.51], [2.08, 10.02, 31.63], [-2.86, 2.97, 31.65], [-6.06, 5.56, 31.64], [-4.46, 4.26, 29.84], [0.5, 11.17, 29.68], [-2.87, 6.6, 29.66], [-7.74, 6.61, 29.74], [-6.03, 5.49, 28.05], [-2.91, 3.03, 28.07], [2.07, 9.86, 27.95], [-4.44, 11.2, 48.2], [-2.96, 13.32, 48.55], [-5.92, 9.08, 48.54], [-1.16, 12.36, 46.77], [-2.81, 10.02, 46.61], [-6.06, 12.38, 46.61], [-4.44, 14.67, 46.74], [-6.07, 9.01, 44.84], [-2.81, 13.4, 44.84], [-4.44, 11.2, 44.73], [-7.72, 10.04, 42.9], [-6.07, 12.25, 42.86], [-2.81, 10.15, 42.87], [-1.17, 8.89, 41.09], [-2.75, 13.48, 41.03], [-6.14, 8.93, 41.03], [-4.44, 11.2, 40.98], [-2.7, 10.07, 39.2], [-6.18, 12.33, 39.2], [-7.71, 10.05, 39.16], [-7.71, 6.58, 37.25], [-6.18, 8.86, 37.22], [-2.7, 13.54, 37.22], [-4.44, 7.73, 35.43], [-6.14, 12.4, 35.38], [-2.75, 10.01, 35.38], [-7.72, 10.04, 35.33], [-2.81, 13.62, 33.55], [-6.07, 8.78, 33.55], [-7.71, 6.58, 33.51], [-4.44, 7.74, 31.61], [-2.82, 9.92, 31.63], [-6.05, 12.5, 31.65], [-4.39, 11.2, 29.84], [-6.05, 8.93, 29.73], [-2.78, 13.52, 29.77], [-7.75, 13.54, 29.78], [-5.99, 12.44, 28.11], [-2.85, 10.03, 27.96], [-4.53, 7.73, 27.9], [2.11, 6.57, 48.2], [3.58, 8.69, 48.55], [0.62, 4.45, 48.54], [5.38, 7.73, 46.77], [3.73, 5.39, 46.61], [0.48, 7.75, 46.61], [2.11, 10.04, 46.74], [0.48, 4.38, 44.84], [3.73, 8.77, 44.84], [2.1, 6.57, 44.73], [-1.17, 5.42, 42.9], [0.48, 7.63, 42.86], [3.73, 5.52, 42.87], [-7.72, 13.51, 41.09], [3.8, 8.85, 41.03], [0.41, 4.3, 41.03], [2.1, 6.57, 40.98], [-9.25, 14.7, 39.2], [0.37, 7.71, 39.2], [-1.17, 5.42, 39.16], [-1.17, 1.95, 37.25], [0.37, 4.24, 37.22], [3.84, 8.92, 37.22], [2.1, 3.1, 35.43], [0.41, 7.77, 35.38], [-9.29, 14.63, 35.38], [-1.17, 5.42, 35.33], [3.73, 8.99, 33.55], [0.48, 4.16, 33.55], [-1.17, 1.95, 33.51], [2.08, 3.08, 31.63], [3.69, 5.29, 31.66], [0.46, 7.85, 31.61], [2.07, 6.51, 29.83], [0.43, 4.25, 29.78], [3.7, 8.83, 29.76], [-1.18, 8.9, 29.72], [0.51, 7.72, 27.97], [3.63, 5.33, 28.06], [1.96, 3.08, 27.96]], "largest_force_eV_per_A": 0.029}, "run_times": ["structure search with the learned potential PET-MAD and D3 (360 atoms): 755 s on 16 vCPUs (AMD EPYC).", "r²SCAN+rVV10 potentials and edges of a bulk crystal in our DFT code, 2 runs (20 to 40 atoms): 9 to 14 s each on 16 vCPUs (AMD EPYC).", "HSE06 band edges of a bulk crystal in our DFT code, 2 runs (20 to 40 atoms): 18 to 35 s each on 60 vCPUs (AMD EPYC).", "r²SCAN+rVV10 relaxation of a slab in our DFT code, 2 runs (360 atoms): 1,695 to 2,171 s each on 60 vCPUs (Intel Xeon).", "r²SCAN+rVV10 single point of a slab in our DFT code, 2 runs (360 atoms): 406 to 618 s each on 60 vCPUs (Intel Xeon).", "r²SCAN+rVV10 relaxation of a slab in our DFT code, 3 runs (160 to 200 atoms): 265 to 650 s each on 16 vCPUs (AMD EPYC, Intel Xeon).", "r²SCAN+rVV10 single point of a slab in our DFT code, 3 runs (160 to 200 atoms): 149 to 259 s each on 16 vCPUs (AMD EPYC, Intel Xeon)."]}